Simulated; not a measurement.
{"series": "Thermal ALD from Rh(acac)(cod) and CH3OH", "what_changes": "the film or its face", "about": "These values are gathered from the members' own records, and the series may have further members that aren't given here. A pair of members is compared in the methods that have both. The methods disagree on it if two put it in opposite orders, each by more than any stated margin, and it's otherwise too close to tell if one is within that margin. Signs are counted likewise. A percentage is null where the mean size is within the margin. Agreement between methods doesn't show that they're right.", "quantities": [{"quantity": "the lowest temperature at which one dose of the precursor by itself leaves a C atom a nm² in broken ligands, in K", "methods_and_checks": ["Our own mean-field simulations of thermal ALD on one face of the film, every 25 °C from 50 to 650 °C, with rate constants from plane-wave DFT: rev-vdW-DF2's structures and vibrations, and each functional's single points. Doses are 10 Pa of the precursor for 2 s and 100 Pa of each co-reactant for 10 s. optB88-vdW is close kin to rev-vdW-DF2, and RPBE has no dispersion, which can give a molecule a false barrier to landing. The model has only the film's own surface and buries free carbon only where a quantity says so, so it can miss the decomposition that ends a real window. It assumes that by-products never return, so that an uphill cycle can run, that a dose of Si or B limits itself, and that just one layer of a compound film can react in a cycle, and mixes freely. It also assumes that H and a co-reactant's own species don't crowd the precursor's, though in DFT's layers they do. Many windows rest on that, so a note gives rev-vdW-DF2's value with shared crowding where it differs. Each cycle has its own list of steps, whose choice can change a carbon-bearing precursor's growth hundreds of times, and decide whether there is any. A full layer can jam, since a step's products need their whole size in it, which can give a false lack of growth. Growth can be very sensitive to those sizes: making one residue 7% smaller cut one cycle's a hundredfold, and giving fragments that differ only in H their own sizes, in place of one, moved some onsets by over 200 K, in several functionals alike. Growth counts as the film's where it's near its composition, the precursor doesn't go on depositing with its residues, and no one foreign solid stays favoured, with over one atom a nm² of its foreign elements on the face, through all the doses (in unlimited growth, the precursor's) of the last cycle, or of most of the last ones where they swing. One usually is after some dose, so a real film may be impure. Growth doesn't count as self-limited where a longer dose of the precursor, or of a co-reactant with Al or Zn, was found to raise the deposit steeply, to several layers. All four functionals put every checked deposition from a halide, a carbonyl or RuO4 too far uphill, by about half of its enthalpy's mean size, so a lack of growth, or etching, may be false even where they agree. This model missed our pass mark against published processes (70% of each outcome right, and temperatures within 50 K, better than guessing their median and 75% in order). So did an earlier version, whose cases guided its changes. It ran at its own doses, on flat faces, and is fitted to no case, but wasn't built blind to any. Growth counted, self-limited or not, at any temperature that the paper tried, unless one foreign solid stayed favoured. The figures are rev-vdW-DF2's. Its new cases are too few for a pass. Of 6 processes that grew the metal, it grew it in 3, but all of those are just old cases with one more dose. In 6 that grew an oxide or a nitride, it grew no metal, but nothing else either. For 7 precursors, its temperatures of decomposition were a mean 219 K from the published ones (42% of the absolute temperature; +162 K with its sign), or 120 K (23%; +40 K) if their carbon can become graphite, against 85 K for guessing their median. Many of the published ones are only upper bounds, and one is disputed. On the old cases, which are no test of the changes, it grew the metal in 19 of the 24 that did (RPBE in 4, and rev-vdW-DF2 in 2 if every adsorbate crowds every other), and wrongly in 3 of the 11 that didn't. It was off by 78 K (16%; +58 K) in 18 lowest reported temperatures of growth, against 47 K for guessing, and by 267 K (50%; +255 K) in 8 of decomposition, or 126 K (24%; +37 K) with graphite, against 86 K. Temperatures outside 50 to 650 °C count as those ends, and without graphite 9 of the 15 precursors didn't decompose below 650 °C. Most of the processes that grew the metal burn the ligands of Ru, Rh or Ir, and none confirms the model's growth from a chloride, or of a silicide or an aluminide. The model also missed our pass mark on published processes for Co, Cu, Ni, Pt, W and four nitrides, with no silicide or aluminide among them. They were listed beforehand, but the model was then changed after runs on closely related cycles, and a few weren't calculated. In rev-vdW-DF2 it grew the metal in 13 of 15 that did (7 if every adsorbate crowds every other, and 4 in RPBE), though two of those were only a Cu precursor's own decomposition. The count stayed at 13 until more of nitrogen's steps were added, which made it 14, but that came after these results had been seen, so the gain is no test. It grew the metal in just 2 of 12 more that had been set aside as poorer tests. It grew a conducting nitride in 2 of 10 that did, and only from 450 °C. Of 28 that gave an oxide, another nitride or nothing, it wrongly grew the conductor in 11 (4 with that crowding), and nothing in 14. With O₂ or O₃ as the only co-reactant, all 12 processes of Co, Cu, Ni and W really gave oxides, but it gave the metal in 7. It was off by a mean 122 K (23% of the absolute temperature; +89 K with its sign) in 11 lowest reported temperatures of growth, most of all on the nitrides, against 79 K for guessing their median. In 11 temperatures of decomposition, many only bounds and none on Cu or Ni, it was off by 264 K (51%; +264 K), or 135 K (26%; +84 K) with graphite, against 66 K. Those figures count as 650 °C the 2 that didn't grow below that, and the 7 that didn't decompose (1 with graphite)."], "members": [{"member": "Rh(100)", "note": "None up to 923 K in RPBE. Perhaps lower in rev-vdW-DF2, r²SCAN+rVV10 and optB88-vdW. The precursor's carbon has no sink in the model's main runs, so any that stays shuts the face, and limits the growth by assumption. A lack of deposition by the precursor alone, or a window's upper end, is therefore no sign that it's stable. In the other limit, if its carbon can also become graphite with no barrier, which may be too easy, the precursor alone first goes on depositing at 275 °C in rev-vdW-DF2. Only bare C atoms and chains become graphite, so any other fragments can jam the face, and delay that by over 100 K.", "rev-vdW-DF2": 323.0, "r²SCAN+rVV10": 323.0, "optB88-vdW": 323.0}, {"member": "Rh(111)", "note": "None up to 923 K in RPBE. Perhaps lower in rev-vdW-DF2, r²SCAN+rVV10 and optB88-vdW. The precursor's carbon has no sink in the model's main runs, so any that stays shuts the face, and limits the growth by assumption. A lack of deposition by the precursor alone, or a window's upper end, is therefore no sign that it's stable. In the other limit, if its carbon can also become graphite with no barrier, which may be too easy, the precursor alone first goes on depositing at 375 °C in rev-vdW-DF2. Only bare C atoms and chains become graphite, so any other fragments can jam the face, and delay that by over 100 K.", "rev-vdW-DF2": 323.0, "r²SCAN+rVV10": 323.0, "optB88-vdW": 323.0}, {"member": "Rh(211)", "note": "Perhaps lower in rev-vdW-DF2, r²SCAN+rVV10, optB88-vdW and RPBE. In the model all sites are alike, and each fragment and top has the best place that was found, so on this face every site can act as the step's edge, and the terraces have no paths of their own. As the precursor lands, a ligand already lets go of much of its hold on the metal, so its binding includes that, and its first barriers aren't those of the whole molecule. Whether a search finds such a form is partly chance, and can make similar precursors' binding differ by over 2 eV. The precursor's carbon has no sink in the model's main runs, so any that stays shuts the face, and limits the growth by assumption. A lack of deposition by the precursor alone, or a window's upper end, is therefore no sign that it's stable. In the other limit, if its carbon can also become graphite with no barrier, which may be too easy, the precursor alone first goes on depositing at 275 °C in rev-vdW-DF2. Only bare C atoms and chains become graphite, so any other fragments can jam the face, and delay that by over 100 K. Near or below the simulated amounts of C*, DFT's layers rebuild the face or react, so their saturation is unsure, and a real face may go on reacting.", "rev-vdW-DF2": 323.0, "r²SCAN+rVV10": 323.0, "optB88-vdW": 323.0, "RPBE": 323.0}], "agreement": {"margin": 25.0, "all methods but RPBE": {"on_each_member's_sign": {"agree": 3, "disagree": 0}, "on_each_pair's_order": {"agree": 0, "disagree": 0, "too_close_to_tell": 3}}, "all methods": {"on_each_member's_sign": {"agree": 3, "disagree": 0}, "on_each_pair's_order": {"agree": 0, "disagree": 0, "too_close_to_tell": 3}}, "r²SCAN+rVV10 against rev-vdW-DF2": {"on_each_member's_sign": {"agree": 3, "disagree": 0}, "on_each_pair's_order": {"agree": 0, "disagree": 0, "too_close_to_tell": 3}, "mean_difference": 0.0, "mean_absolute_difference_as_percent_of_the_mean_size": 0.0, "mean_absolute_difference_in_changes_between_members_as_percent_of_their_mean_size": null}, "optB88-vdW against rev-vdW-DF2": {"on_each_member's_sign": {"agree": 3, "disagree": 0}, "on_each_pair's_order": {"agree": 0, "disagree": 0, "too_close_to_tell": 3}, "mean_difference": 0.0, "mean_absolute_difference_as_percent_of_the_mean_size": 0.0, "mean_absolute_difference_in_changes_between_members_as_percent_of_their_mean_size": null}}}, {"quantity": "the lowest temperature at which the precursor by itself goes on depositing if its carbon can also become graphite with no barrier, in K", "methods_and_checks": ["Our own mean-field simulations of thermal ALD on one face of the film, every 25 °C from 50 to 650 °C, with rate constants from plane-wave DFT: rev-vdW-DF2's structures and vibrations, and each functional's single points. Doses are 10 Pa of the precursor for 2 s and 100 Pa of each co-reactant for 10 s. optB88-vdW is close kin to rev-vdW-DF2, and RPBE has no dispersion, which can give a molecule a false barrier to landing. The model has only the film's own surface and buries free carbon only where a quantity says so, so it can miss the decomposition that ends a real window. It assumes that by-products never return, so that an uphill cycle can run, that a dose of Si or B limits itself, and that just one layer of a compound film can react in a cycle, and mixes freely. It also assumes that H and a co-reactant's own species don't crowd the precursor's, though in DFT's layers they do. Many windows rest on that, so a note gives rev-vdW-DF2's value with shared crowding where it differs. Each cycle has its own list of steps, whose choice can change a carbon-bearing precursor's growth hundreds of times, and decide whether there is any. A full layer can jam, since a step's products need their whole size in it, which can give a false lack of growth. Growth can be very sensitive to those sizes: making one residue 7% smaller cut one cycle's a hundredfold, and giving fragments that differ only in H their own sizes, in place of one, moved some onsets by over 200 K, in several functionals alike. Growth counts as the film's where it's near its composition, the precursor doesn't go on depositing with its residues, and no one foreign solid stays favoured, with over one atom a nm² of its foreign elements on the face, through all the doses (in unlimited growth, the precursor's) of the last cycle, or of most of the last ones where they swing. One usually is after some dose, so a real film may be impure. Growth doesn't count as self-limited where a longer dose of the precursor, or of a co-reactant with Al or Zn, was found to raise the deposit steeply, to several layers. All four functionals put every checked deposition from a halide, a carbonyl or RuO4 too far uphill, by about half of its enthalpy's mean size, so a lack of growth, or etching, may be false even where they agree. This model missed our pass mark against published processes (70% of each outcome right, and temperatures within 50 K, better than guessing their median and 75% in order). So did an earlier version, whose cases guided its changes. It ran at its own doses, on flat faces, and is fitted to no case, but wasn't built blind to any. Growth counted, self-limited or not, at any temperature that the paper tried, unless one foreign solid stayed favoured. The figures are rev-vdW-DF2's. Its new cases are too few for a pass. Of 6 processes that grew the metal, it grew it in 3, but all of those are just old cases with one more dose. In 6 that grew an oxide or a nitride, it grew no metal, but nothing else either. For 7 precursors, its temperatures of decomposition were a mean 219 K from the published ones (42% of the absolute temperature; +162 K with its sign), or 120 K (23%; +40 K) if their carbon can become graphite, against 85 K for guessing their median. Many of the published ones are only upper bounds, and one is disputed. On the old cases, which are no test of the changes, it grew the metal in 19 of the 24 that did (RPBE in 4, and rev-vdW-DF2 in 2 if every adsorbate crowds every other), and wrongly in 3 of the 11 that didn't. It was off by 78 K (16%; +58 K) in 18 lowest reported temperatures of growth, against 47 K for guessing, and by 267 K (50%; +255 K) in 8 of decomposition, or 126 K (24%; +37 K) with graphite, against 86 K. Temperatures outside 50 to 650 °C count as those ends, and without graphite 9 of the 15 precursors didn't decompose below 650 °C. Most of the processes that grew the metal burn the ligands of Ru, Rh or Ir, and none confirms the model's growth from a chloride, or of a silicide or an aluminide. The model also missed our pass mark on published processes for Co, Cu, Ni, Pt, W and four nitrides, with no silicide or aluminide among them. They were listed beforehand, but the model was then changed after runs on closely related cycles, and a few weren't calculated. In rev-vdW-DF2 it grew the metal in 13 of 15 that did (7 if every adsorbate crowds every other, and 4 in RPBE), though two of those were only a Cu precursor's own decomposition. The count stayed at 13 until more of nitrogen's steps were added, which made it 14, but that came after these results had been seen, so the gain is no test. It grew the metal in just 2 of 12 more that had been set aside as poorer tests. It grew a conducting nitride in 2 of 10 that did, and only from 450 °C. Of 28 that gave an oxide, another nitride or nothing, it wrongly grew the conductor in 11 (4 with that crowding), and nothing in 14. With O₂ or O₃ as the only co-reactant, all 12 processes of Co, Cu, Ni and W really gave oxides, but it gave the metal in 7. It was off by a mean 122 K (23% of the absolute temperature; +89 K with its sign) in 11 lowest reported temperatures of growth, most of all on the nitrides, against 79 K for guessing their median. In 11 temperatures of decomposition, many only bounds and none on Cu or Ni, it was off by 264 K (51%; +264 K), or 135 K (26%; +84 K) with graphite, against 66 K. Those figures count as 650 °C the 2 that didn't grow below that, and the 7 that didn't decompose (1 with graphite)."], "members": [{"member": "Rh(100)", "note": "No temperature can be given in RPBE. The precursor's carbon has no sink in the model's main runs, so any that stays shuts the face, and limits the growth by assumption. A lack of deposition by the precursor alone, or a window's upper end, is therefore no sign that it's stable. In the other limit, if its carbon can also become graphite with no barrier, which may be too easy, the precursor alone first goes on depositing at 275 °C in rev-vdW-DF2. Only bare C atoms and chains become graphite, so any other fragments can jam the face, and delay that by over 100 K.", "rev-vdW-DF2": 548.0, "r²SCAN+rVV10": 598.0, "optB88-vdW": 548.0}, {"member": "Rh(111)", "note": "No temperature can be given in RPBE. The precursor's carbon has no sink in the model's main runs, so any that stays shuts the face, and limits the growth by assumption. A lack of deposition by the precursor alone, or a window's upper end, is therefore no sign that it's stable. In the other limit, if its carbon can also become graphite with no barrier, which may be too easy, the precursor alone first goes on depositing at 375 °C in rev-vdW-DF2. Only bare C atoms and chains become graphite, so any other fragments can jam the face, and delay that by over 100 K.", "rev-vdW-DF2": 648.0, "r²SCAN+rVV10": 673.0, "optB88-vdW": 723.0}, {"member": "Rh(211)", "note": "No temperature can be given in RPBE. In the model all sites are alike, and each fragment and top has the best place that was found, so on this face every site can act as the step's edge, and the terraces have no paths of their own. As the precursor lands, a ligand already lets go of much of its hold on the metal, so its binding includes that, and its first barriers aren't those of the whole molecule. Whether a search finds such a form is partly chance, and can make similar precursors' binding differ by over 2 eV. The precursor's carbon has no sink in the model's main runs, so any that stays shuts the face, and limits the growth by assumption. A lack of deposition by the precursor alone, or a window's upper end, is therefore no sign that it's stable. In the other limit, if its carbon can also become graphite with no barrier, which may be too easy, the precursor alone first goes on depositing at 275 °C in rev-vdW-DF2. Only bare C atoms and chains become graphite, so any other fragments can jam the face, and delay that by over 100 K. Near or below the simulated amounts of C*, DFT's layers rebuild the face or react, so their saturation is unsure, and a real face may go on reacting.", "rev-vdW-DF2": 548.0, "r²SCAN+rVV10": 623.0, "optB88-vdW": 523.0}], "agreement": {"margin": 25.0, "all methods": {"on_each_member's_sign": {"agree": 3, "disagree": 0}, "on_each_pair's_order": {"agree": 2, "disagree": 0, "too_close_to_tell": 1}}, "r²SCAN+rVV10 against rev-vdW-DF2": {"on_each_member's_sign": {"agree": 3, "disagree": 0}, "on_each_pair's_order": {"agree": 2, "disagree": 0, "too_close_to_tell": 1}, "mean_difference": 50.0, "mean_absolute_difference_as_percent_of_the_mean_size": 8.6, "mean_absolute_difference_in_changes_between_members_as_percent_of_their_mean_size": 50.0}, "optB88-vdW against rev-vdW-DF2": {"on_each_member's_sign": {"agree": 3, "disagree": 0}, "on_each_pair's_order": {"agree": 2, "disagree": 0, "too_close_to_tell": 1}, "mean_difference": 16.7, "mean_absolute_difference_as_percent_of_the_mean_size": 5.7, "mean_absolute_difference_in_changes_between_members_as_percent_of_their_mean_size": 100.0}}}, {"quantity": "the width of the film's window of self-limited growth up to 400 °C, in K (25 for each temperature in it)", "methods_and_checks": ["Our own mean-field simulations of thermal ALD on one face of the film, every 25 °C from 50 to 650 °C, with rate constants from plane-wave DFT: rev-vdW-DF2's structures and vibrations, and each functional's single points. Doses are 10 Pa of the precursor for 2 s and 100 Pa of each co-reactant for 10 s. optB88-vdW is close kin to rev-vdW-DF2, and RPBE has no dispersion, which can give a molecule a false barrier to landing. The model has only the film's own surface and buries free carbon only where a quantity says so, so it can miss the decomposition that ends a real window. It assumes that by-products never return, so that an uphill cycle can run, that a dose of Si or B limits itself, and that just one layer of a compound film can react in a cycle, and mixes freely. It also assumes that H and a co-reactant's own species don't crowd the precursor's, though in DFT's layers they do. Many windows rest on that, so a note gives rev-vdW-DF2's value with shared crowding where it differs. Each cycle has its own list of steps, whose choice can change a carbon-bearing precursor's growth hundreds of times, and decide whether there is any. A full layer can jam, since a step's products need their whole size in it, which can give a false lack of growth. Growth can be very sensitive to those sizes: making one residue 7% smaller cut one cycle's a hundredfold, and giving fragments that differ only in H their own sizes, in place of one, moved some onsets by over 200 K, in several functionals alike. Growth counts as the film's where it's near its composition, the precursor doesn't go on depositing with its residues, and no one foreign solid stays favoured, with over one atom a nm² of its foreign elements on the face, through all the doses (in unlimited growth, the precursor's) of the last cycle, or of most of the last ones where they swing. One usually is after some dose, so a real film may be impure. Growth doesn't count as self-limited where a longer dose of the precursor, or of a co-reactant with Al or Zn, was found to raise the deposit steeply, to several layers. All four functionals put every checked deposition from a halide, a carbonyl or RuO4 too far uphill, by about half of its enthalpy's mean size, so a lack of growth, or etching, may be false even where they agree. This model missed our pass mark against published processes (70% of each outcome right, and temperatures within 50 K, better than guessing their median and 75% in order). So did an earlier version, whose cases guided its changes. It ran at its own doses, on flat faces, and is fitted to no case, but wasn't built blind to any. Growth counted, self-limited or not, at any temperature that the paper tried, unless one foreign solid stayed favoured. The figures are rev-vdW-DF2's. Its new cases are too few for a pass. Of 6 processes that grew the metal, it grew it in 3, but all of those are just old cases with one more dose. In 6 that grew an oxide or a nitride, it grew no metal, but nothing else either. For 7 precursors, its temperatures of decomposition were a mean 219 K from the published ones (42% of the absolute temperature; +162 K with its sign), or 120 K (23%; +40 K) if their carbon can become graphite, against 85 K for guessing their median. Many of the published ones are only upper bounds, and one is disputed. On the old cases, which are no test of the changes, it grew the metal in 19 of the 24 that did (RPBE in 4, and rev-vdW-DF2 in 2 if every adsorbate crowds every other), and wrongly in 3 of the 11 that didn't. It was off by 78 K (16%; +58 K) in 18 lowest reported temperatures of growth, against 47 K for guessing, and by 267 K (50%; +255 K) in 8 of decomposition, or 126 K (24%; +37 K) with graphite, against 86 K. Temperatures outside 50 to 650 °C count as those ends, and without graphite 9 of the 15 precursors didn't decompose below 650 °C. Most of the processes that grew the metal burn the ligands of Ru, Rh or Ir, and none confirms the model's growth from a chloride, or of a silicide or an aluminide. The model also missed our pass mark on published processes for Co, Cu, Ni, Pt, W and four nitrides, with no silicide or aluminide among them. They were listed beforehand, but the model was then changed after runs on closely related cycles, and a few weren't calculated. In rev-vdW-DF2 it grew the metal in 13 of 15 that did (7 if every adsorbate crowds every other, and 4 in RPBE), though two of those were only a Cu precursor's own decomposition. The count stayed at 13 until more of nitrogen's steps were added, which made it 14, but that came after these results had been seen, so the gain is no test. It grew the metal in just 2 of 12 more that had been set aside as poorer tests. It grew a conducting nitride in 2 of 10 that did, and only from 450 °C. Of 28 that gave an oxide, another nitride or nothing, it wrongly grew the conductor in 11 (4 with that crowding), and nothing in 14. With O₂ or O₃ as the only co-reactant, all 12 processes of Co, Cu, Ni and W really gave oxides, but it gave the metal in 7. It was off by a mean 122 K (23% of the absolute temperature; +89 K with its sign) in 11 lowest reported temperatures of growth, most of all on the nitrides, against 79 K for guessing their median. In 11 temperatures of decomposition, many only bounds and none on Cu or Ni, it was off by 264 K (51%; +264 K), or 135 K (26%; +84 K) with graphite, against 66 K. Those figures count as 650 °C the 2 that didn't grow below that, and the 7 that didn't decompose (1 with graphite)."], "members": [{"member": "Rh(100)", "note": "The precursor's carbon has no sink in the model's main runs, so any that stays shuts the face, and limits the growth by assumption. A lack of deposition by the precursor alone, or a window's upper end, is therefore no sign that it's stable. In the other limit, if its carbon can also become graphite with no barrier, which may be too easy, the precursor alone first goes on depositing at 275 °C in rev-vdW-DF2. Only bare C atoms and chains become graphite, so any other fragments can jam the face, and delay that by over 100 K.", "rev-vdW-DF2": 0.0, "r²SCAN+rVV10": 0.0, "optB88-vdW": 0.0, "RPBE": 0.0}, {"member": "Rh(111)", "note": "The precursor's carbon has no sink in the model's main runs, so any that stays shuts the face, and limits the growth by assumption. A lack of deposition by the precursor alone, or a window's upper end, is therefore no sign that it's stable. In the other limit, if its carbon can also become graphite with no barrier, which may be too easy, the precursor alone first goes on depositing at 375 °C in rev-vdW-DF2. Only bare C atoms and chains become graphite, so any other fragments can jam the face, and delay that by over 100 K.", "rev-vdW-DF2": 0.0, "r²SCAN+rVV10": 0.0, "optB88-vdW": 0.0, "RPBE": 0.0}, {"member": "Rh(211)", "note": "In the model all sites are alike, and each fragment and top has the best place that was found, so on this face every site can act as the step's edge, and the terraces have no paths of their own. As the precursor lands, a ligand already lets go of much of its hold on the metal, so its binding includes that, and its first barriers aren't those of the whole molecule. Whether a search finds such a form is partly chance, and can make similar precursors' binding differ by over 2 eV. The precursor's carbon has no sink in the model's main runs, so any that stays shuts the face, and limits the growth by assumption. A lack of deposition by the precursor alone, or a window's upper end, is therefore no sign that it's stable. In the other limit, if its carbon can also become graphite with no barrier, which may be too easy, the precursor alone first goes on depositing at 275 °C in rev-vdW-DF2. Only bare C atoms and chains become graphite, so any other fragments can jam the face, and delay that by over 100 K. Near or below the simulated amounts of C*, DFT's layers rebuild the face or react, so their saturation is unsure, and a real face may go on reacting.", "rev-vdW-DF2": 0.0, "r²SCAN+rVV10": 0.0, "optB88-vdW": 0.0, "RPBE": 0.0}], "agreement": {"margin": 25.0, "all methods but RPBE": {"on_each_member's_sign": {"agree": 0, "disagree": 0, "too_close_to_tell": 3}, "on_each_pair's_order": {"agree": 0, "disagree": 0, "too_close_to_tell": 3}}, "all methods": {"on_each_member's_sign": {"agree": 0, "disagree": 0, "too_close_to_tell": 3}, "on_each_pair's_order": {"agree": 0, "disagree": 0, "too_close_to_tell": 3}}, "r²SCAN+rVV10 against rev-vdW-DF2": {"on_each_member's_sign": {"agree": 0, "disagree": 0, "too_close_to_tell": 3}, "on_each_pair's_order": {"agree": 0, "disagree": 0, "too_close_to_tell": 3}, "mean_difference": 0.0, "mean_absolute_difference_as_percent_of_the_mean_size": null, "mean_absolute_difference_in_changes_between_members_as_percent_of_their_mean_size": null}, "optB88-vdW against rev-vdW-DF2": {"on_each_member's_sign": {"agree": 0, "disagree": 0, "too_close_to_tell": 3}, "on_each_pair's_order": {"agree": 0, "disagree": 0, "too_close_to_tell": 3}, "mean_difference": 0.0, "mean_absolute_difference_as_percent_of_the_mean_size": null, "mean_absolute_difference_in_changes_between_members_as_percent_of_their_mean_size": null}, "RPBE against rev-vdW-DF2": {"on_each_member's_sign": {"agree": 0, "disagree": 0, "too_close_to_tell": 3}, "on_each_pair's_order": {"agree": 0, "disagree": 0, "too_close_to_tell": 3}, "mean_difference": 0.0, "mean_absolute_difference_as_percent_of_the_mean_size": null, "mean_absolute_difference_in_changes_between_members_as_percent_of_their_mean_size": null}}}]}